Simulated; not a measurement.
{"series": "The size of Hf on a site of In in crystals with a gap, at the charge +1", "what_changes": "the host", "about": "These values are gathered from the members' own records, and the series may have further members that aren't given here. A pair of members is compared in the methods that have both. The methods disagree on it if two put it in opposite orders, each by more than any stated margin, and it's otherwise too close to tell if one is within that margin. Signs are counted likewise. A percentage is null where the mean size is within the margin. Agreement between methods doesn't show that they're right.", "quantities": [{"quantity": "the relaxation volume with the Fermi level tied to the conduction band's edge, in Å³", "methods_and_checks": ["Plane-wave PAW DFT, from supercells' stresses, with each method on its own lattice. Against measurements, and as a share of their mean size, HSE06 missed the volumes of 12 dopants in Si, Ge, GaAs and diamond by 20% on average, the pressure shifts of 16 levels in Si, Ge, GaAs and InP by 19%, and the traceless dipoles of 6 defects in Si and diamond by 26%, with every clear sign right. Most of those levels' shifts are largely the band's own. No other host was checked, and so no oxide or nitride."], "members": [{"member": "bixbyite In2O3", "HSE06": 4.8, "DD-r²SCAN": 4.9, "r²SCAN": 4.3}, {"member": "crystalline InGaZnO4 with Ga and Zn ordered", "HSE06": 4.2, "DD-r²SCAN": 4.3, "r²SCAN": 3.7}, {"member": "zinc-blende InP", "HSE06": 16.6, "DD-r²SCAN": 16.4, "r²SCAN": 15.7}], "agreement": {"margin": 0.7, "all methods": {"on_each_member's_sign": {"agree": 3, "disagree": 0}, "on_each_pair's_order": {"agree": 2, "disagree": 0, "too_close_to_tell": 1}}, "DD-r²SCAN against HSE06": {"on_each_member's_sign": {"agree": 3, "disagree": 0}, "on_each_pair's_order": {"agree": 2, "disagree": 0, "too_close_to_tell": 1}, "mean_difference": 0.0, "mean_absolute_difference_as_percent_of_the_mean_size": 1.6, "mean_absolute_difference_in_changes_between_members_as_percent_of_their_mean_size": 2.4}, "r²SCAN against HSE06": {"on_each_member's_sign": {"agree": 3, "disagree": 0}, "on_each_pair's_order": {"agree": 2, "disagree": 0, "too_close_to_tell": 1}, "mean_difference": -0.633, "mean_absolute_difference_as_percent_of_the_mean_size": 7.4, "mean_absolute_difference_in_changes_between_members_as_percent_of_their_mean_size": 3.2}}}]}